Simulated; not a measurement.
{"formula": "Fr3YS3", "space_group": "C2/m", "property": "relaxed structure and formation energy", "method": {"name": "r²SCAN+rVV10", "program": "dft", "known_error": "On compounds with a large volume per atom in our tests, it missed measured formation enthalpies by 0.06 eV per atom and volumes by 1.7% on average."}, "notes": ["The values with spin–orbit coupling rest on a further run, with no atom moved. All the others leave it out.", "The hull is built from a list of measured and predicted phases of these elements, in the same method. Most of those were relaxed by a learned potential and then loosely by DFT, which in a few left the potential's cell as it was.", "A label such as Fr1 counts that element's sites, in the structure's order.", "Our list of phases has no other structure of this formula, so none was compared.", "Nearly all the compounds of Fr from which the hull is built are copies of like elements' compounds, so a missing competing phase is likelier than usual.", "Francium has no stable isotope, so this crystal is radioactive.", "The gap in r²SCAN+rVV10 is typically 20 to 30% too narrow, by our tests."], "values": {"formation_energy_eV_per_atom": -1.666, "energy_above_hull_meV_per_atom": 59, "band_gap_eV": 2.52, "gap_is_direct": true, "least_direct_gap_eV": 2.52, "density_g_per_cm3": 4.91, "volume_Å3_per_atom": 41.23, "magnetic_order": "none", "formation_energy_with_spin_orbit_eV_per_atom": -1.67, "band_gap_with_spin_orbit_eV": 2.49, "least_direct_gap_with_spin_orbit_eV": 2.49, "dimensions_of_bonding": 3, "is_polar": false, "nearest_neighbours_Å": {"Y–S": 2.55, "Fr–S": 3.42}, "neighbours": {"Fr1": "6 S (2 at 3.49, 2 at 3.80 and 2 at 3.82 Å)", "Fr2": "6 S (2 at 3.63, 2 at 3.70 and 2 at 4.17 Å) and 2 Y at 4.15 Å", "Fr3": "5 S (1 at 3.42, 2 at 3.67 and 2 at 3.72 Å) [distorted FrS₅ square pyramid]", "Y": "4 S (2 at 2.55, 1 at 2.63 and 1 at 2.64 Å) [YS₄ tetrahedron, angles 91 to 117°]", "S1": "2 Y at 2.63 and 2.64 Å (89° apart) and 5 Fr (1 at 3.42, 2 at 3.80 and 2 at 4.17 Å)", "S2": "1 Y at 2.55 Å and 6 Fr at 3.49 to 3.82 Å"}, "shortest_distances_of_other_pairs_Å": {"Y–Y": 3.69, "Fr–Fr": 3.76}, "lowest_mixture_of_other_formulas": [{"formula": "FrYS2", "space_group": "P6_3/mmc", "share_of_atoms": 0.571, "formation_energy_eV_per_atom": -2.13, "structure_is_by_analogy": true}, {"formula": "Fr2S", "space_group": "Pnma", "share_of_atoms": 0.429, "formation_energy_eV_per_atom": -1.187, "structure_is_by_analogy": true}], "energy_above_that_mixture_meV_per_atom": 59}, "structure": {"cell": {"a": 9.57, "b": 14.302, "c": 8.638, "beta": 102.46}, "sites": [["Fr", "4g", 0, 0.1781, 0], ["Fr", "4h", 0, 0.26, 0.5], ["Fr", "4i", 0.3755, 0, 0.1415], ["Y", "4i", 0.1723, 0, 0.6451], ["S", "4i", 0.0976, 0, 0.3319], ["S", "8j", 0.1998, 0.3548, 0.224]], "relaxed_in": "r²SCAN+rVV10", "before_relaxation": {"source": "a guess, made by putting other elements into another crystal's structure, with its cell estimated from like compounds, by learned potentials and a fit to DFT's volumes", "space_group": "C2/m", "cell": {"a": 9.613, "b": 14.779, "c": 8.631, "beta": 101.77}, "sites": [["Fr", "4g", 0, 0.1806, 0], ["Fr", "4h", 0, 0.2535, 0.5], ["Fr", "4i", 0.3795, 0, 0.1426], ["Y", "4i", 0.1756, 0, 0.6452], ["S", "4i", 0.0964, 0, 0.3256], ["S", "8j", 0.1957, 0.3561, 0.2262]]}}, "notes_on_the_results": {"notes": ["DFT reaches this structure both by itself and after a learned potential has taken the relaxation's first steps. No distortion of lower symmetry was looked for, except any that an order of spins or orbitals brings, so the crystal may be unstable against one.", "Through its 4 S, Y shares an edge with 1 Y. That count leaves out Fr.", "The formation energy is relative to bcc Fr (a calculated form, as the solid has never been made), hcp Y (ferromagnetic in r²SCAN+rVV10, unlike the real metal; the moments lower that metal by about 40 meV per Y atom) and orthorhombic S₈.", "The relaxed crystal is itself among the listed phases, one built by analogy with a form of Cs₃YS₃.", "No moments survive from a start with parallel spins.", "The band gap is direct, at Γ."]}, "run_times": {"relaxation_and_ground_state": ["The learned potential PET-MAD, first guess at the structure, which DFT may not use (14 atoms): 13 s on 4 vCPUs (AMD EPYC).", "r²SCAN+rVV10 single point, 3 runs (14 atoms): from 59 s (12 k-points) to 2.4 min (16 k-points, spin-polarised) on 4 vCPUs (Intel Xeon), summing to 5.6 min.", "r²SCAN+rVV10 relaxation, 3 runs (14 atoms): from 23 s (84 k-points, 2 steps) to 54 s (16 k-points, 9 steps) on 16 vCPUs, summing to 2.0 min.", "r²SCAN+rVV10 single point with band energies (14 atoms, 16 k-points, bands at 51 k-points): 33 s on 16 vCPUs (Intel Xeon).", "r²SCAN+rVV10 single point with band energies (14 atoms, 16 k-points, bands at 5 k-points): 75 s on 4 vCPUs (Intel Xeon).", "r²SCAN+rVV10+SOC single point with band energies (14 atoms, 12 k-points, bands at 8 k-points): 98 s on 16 vCPUs (Intel Xeon).", "Together these used 95 vCPU-minutes."]}}